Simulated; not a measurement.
{"property": "how strain changes a point defect's energies", "host": "α-Al2O3", "formula": "Al2O3", "defect": "La on a site of Al paired with Si on a site of Al", "symbol": "La_Al–Si_Al", "method": "Plane-wave PAW DFT, in a supercell of 190 sites with one k-point away from Γ, Gaussian smearing of 0.01 eV and no symmetry, at 0 K and without vibrations, dispersion or spin–orbit coupling. Each charge starts from its own lowest site, structure and spin, which a search of many sites, rebonded shapes and random moves had found in r²SCAN and HSE06, without strain and with an older build. HSE06 relaxed the atoms to 0.005 eV/Å without strain, and to 0.01 at each strain of the series. DD-r²SCAN and r²SCAN each moved the atoms again, without strain. Each method has its own lattice and elastic constants, and its cutoff's middle is 510 eV in HSE06, 570 eV in DD-r²SCAN and 570 eV in r²SCAN. DD-r²SCAN is a dielectric-dependent global hybrid on r²SCAN, whose 32.2% of exact exchange is the inverse of r²SCAN's optical permittivity. G₀W₀ gives only the slope of the host's gap, on r²SCAN's orbitals and lattice and among 4×4×4 k-points. Each relaxed cell was searched for lower electronic states, with an open shell's net spin held. A strained one starts from the unstrained structure and magnetic order, so another form may come lower under strain. Dipoles come from the stress less the perfect supercell's, averaged over the defect's own symmetry. Charged formation energies have Kumagai and Oba's correction, with r²SCAN's static permittivity and its slope in the strain. Their dipoles take the band edge's own slope, in place of the program's estimated offset.", "known_error": "Against measurements, and as a share of their mean size, HSE06 missed the volumes of 12 dopants in Si, Ge, GaAs and diamond by 20% on average, the pressure shifts of 16 levels in Si, Ge, GaAs and InP by 19%, and the traceless dipoles of 6 defects in Si and diamond by 26%, with every clear sign right. Most of those levels' shifts are largely the band's own. No other host was checked, and so no oxide or nitride.", "definitions": "Strain and stress are positive in tension. The conventional cell's a lies along x and its b in the plane of x and y, and tensors are listed as xx, yy, zz, yz, xz and xy. The elastic dipole is minus the formation energy's slope in the strain, with the atoms' chemical potentials fixed. The relaxation volume is that energy's slope in the pressure, where 1 Å³ is 6.24 meV/GPa. It's the crystal's change of volume at a fixed number of sites. An atom's listed neighbours are only its nearest, and may leave out bonds that are over about a tenth longer. A charged defect's values depend on where its electrons go, and have the Fermi level tied to the valence band's top unless they name the conduction band. Where a strain splits either edge, dipoles and slopes take its mean, while the series takes the highest valence state and the lowest conduction one. Under biaxial strain the crystal is a film on the named plane with a free face, and under uniaxial stress a bar along the named direction with free sides, both by linear elasticity. Slopes are for the printed orientation under each equivalent plane or direction. The series takes at each sign the one that lowers the energy most, as if the defect could turn. Each charge is oriented and turned by itself, so the difference of two charges' printed slopes needn't be a level's. The values hold only for the printed form and its copies under the host's symmetry. Any form on an unlike site or along an unlike bond wasn't strained, though it can lie close in energy and have slopes of the other sign.", "notes": ["At the charge +2: In the search this pair lay above its separated parts at every Fermi level, so it isn't bound, and would last only while they can't move.", "By the search it can also take the charge -3 and +3, at which it wasn't strained.", "All the methods share a supercell and k-point that needn't have the host's symmetry. Where an unpaired electron has nearly equal orbitals to choose from, that can pick one or turn the dipole."], "host_crystal": {"space_group": "R-3c", "a_b_c_Å": {"HSE06": [4.753, 4.753, 12.98], "DD-r²SCAN": [4.719, 4.719, 12.89], "r²SCAN": [4.759, 4.759, 12.996]}, "volume_per_atom_Å3": {"HSE06": 8.46, "DD-r²SCAN": 8.29, "r²SCAN": 8.5}, "bulk_modulus_GPa": {"HSE06": 258, "DD-r²SCAN": 277, "r²SCAN": 255}, "elastic_constants_in_HSE06_GPa": {"C11": 500, "C12": 166, "C13": 121, "C14": 21, "C24": -21, "C33": 503, "C44": 150, "C56": 21, "C66": 167}, "band_gap_eV": {"HSE06": 8.17, "DD-r²SCAN": 10.51, "r²SCAN": 7.15}, "gap_under_pressure_meV_per_GPa": {"HSE06": 51.3, "DD-r²SCAN": 50.2, "r²SCAN": 49.6, "G₀W₀": 56.8}, "dipole_to_add_per_unit_charge_for_the_conduction_band_in_HSE06_eV": [17.6, 17.6, 5.3, 0.0, 0.0, 0.0]}, "states": [{"charge": 2, "net_spin_μB": 1, "structure_in_HSE06": {"point_group_within_0.04_Å": "1", "in_words": "One Si has 6 O at 1.79 to 1.85 Å, and lies on a site of Al, which in the perfect crystal has 6 neighbours at a mean 1.91 Å. One La has 3 O at 2.13 to 2.21 Å, 3 O at 2.48 to 2.53 Å, 3 O at 2.75 to 2.84 Å and 3 Al at 3.02 to 3.07 Å, and lies 0.61 Å from a site of Al, which in the perfect crystal has 6 neighbours at a mean 1.91 Å. The host's other largest moves are O by 0.62 Å, O by 0.42 Å and O by 0.42 Å. The largest moments, in μB, are 0.49 on O and 0.33 on O.", "nearest_atoms_Å": ["Si -0.04 0.00 -1.57", "La 0.04 0.00 1.57", "O -0.89 1.29 -2.47", "O 1.51 0.10 -2.48", "O -0.73 -1.39 -2.47", "O -1.49 -0.04 -0.45", "O 0.67 1.28 -0.46", "O 0.74 -1.25 -0.46", "O -0.99 1.84 1.81", "O -1.16 -1.74 1.82", "O 2.22 -0.20 1.86", "O 0.86 1.32 3.84", "O 0.65 -1.43 3.88", "O -1.64 0.10 3.86", "Al 2.42 -1.41 0.35", "Al -0.07 2.81 0.43", "Al 2.49 1.46 2.72", "O 3.92 -1.40 1.68"]}, "Bader_charges_and_volumes_in_HSE06": "Si +3.30 e and 2.7 Å³; La +2.12 e and 14.7 Å³; the perfect host's Al +2.59 e and 3.1 Å³; the perfect host's O -1.72 e and 12.0 Å³", "elastic_dipole_eV": {"HSE06": [22.3, 24.1, 30.0, -1.2, -0.4, 2.4], "DD-r²SCAN": [24.7, 26.6, 32.4, -1.6, -0.6, 2.8], "r²SCAN": [23.8, 22.6, 28.4, -0.3, -0.6, 0.9]}, "relaxation_volume_Å3": {"HSE06": 15.9, "DD-r²SCAN": 16.2, "r²SCAN": 15.7}, "relaxation_volume_with_the_Fermi_level_at_the_conduction_band_Å3": {"HSE06": 32.4, "DD-r²SCAN": 32.3, "r²SCAN": 31.6}, "slopes_of_the_formation_energy": {"meV_per_%_of_biaxial_strain": {"(0 0 1)": {"HSE06": -319, "DD-r²SCAN": -356, "r²SCAN": -330}}, "meV_per_%_of_strain_under_uniaxial_stress": {"[1 0 0]": {"HSE06": -103, "DD-r²SCAN": -116, "r²SCAN": -125}, "[0 1 0]": {"HSE06": -89, "DD-r²SCAN": -98, "r²SCAN": -102}, "[1 1 0]": {"HSE06": -144, "DD-r²SCAN": -163, "r²SCAN": -123}}}}, {"charge": 1, "net_spin_μB": 0, "structure_in_HSE06": {"point_group_within_0.1_Å": "3", "in_words": "One Si has 6 O at 1.80 to 1.83 Å, and lies on a site of Al, which in the perfect crystal has 6 neighbours at a mean 1.91 Å. One La has 3 O at 2.13 Å, 3 O at 2.52 Å, 3 O at 2.79 Å and 6 Al at 3.04 to 3.08 Å, and lies 0.61 Å from a site of Al, which in the perfect crystal has 6 neighbours at a mean 1.91 Å. The host's other largest moves are O by 0.47 Å, O by 0.47 Å and O by 0.47 Å.", "nearest_atoms_Å": ["Si 0.00 0.00 -1.57", "La 0.00 0.00 1.57", "O -0.69 -1.39 -2.49", "O 1.55 0.10 -2.49", "O -0.86 1.29 -2.49", "O -1.47 -0.05 -0.47", "O 0.77 -1.25 -0.47", "O 0.69 1.29 -0.47", "O -0.97 1.88 1.81", "O -1.14 -1.78 1.81", "O 2.12 -0.10 1.81", "O 0.72 -1.44 3.85", "O 0.89 1.34 3.85", "O -1.61 0.09 3.85", "Al -2.43 -1.44 0.43", "Al 2.46 -1.38 0.43", "Al -0.03 2.82 0.43", "Al -2.50 1.44 2.67", "Al 2.50 1.44 2.67", "Al 0.00 -2.88 2.67"]}, "Bader_charges_and_volumes_in_HSE06": "Si +3.30 e and 2.7 Å³; La +2.10 e and 14.6 Å³", "elastic_dipole_eV": {"HSE06": [26.0, 26.0, 19.3, 0.0, 0.0, 0.0], "DD-r²SCAN": [28.1, 28.1, 20.6, 0.0, 0.0, 0.0], "r²SCAN": [26.6, 26.6, 20.0, 0.0, 0.0, 0.0]}, "relaxation_volume_Å3": {"HSE06": 14.7, "DD-r²SCAN": 14.7, "r²SCAN": 15.2}, "relaxation_volume_with_the_Fermi_level_at_the_conduction_band_Å3": {"HSE06": 22.9, "DD-r²SCAN": 22.8, "r²SCAN": 23.1}, "slopes_of_the_formation_energy": {"meV_per_%_of_biaxial_strain": {"(0 0 1)": {"HSE06": -427, "DD-r²SCAN": -463, "r²SCAN": -437}}, "meV_per_%_of_strain_under_uniaxial_stress": {"[1 0 0], [0 1 0], [1 1 0]": {"HSE06": -150, "DD-r²SCAN": -164, "r²SCAN": -154}}}}, {"charge": -1, "net_spin_μB": 0, "structure_in_HSE06": {"point_group_within_0.1_Å": "1", "in_words": "One La has 3 O at 2.06 to 2.20 Å, 3 O at 2.42 to 2.56 Å and 3 O at 2.88 to 2.97 Å, and lies 0.51 Å from a site of Al, which in the perfect crystal has 6 neighbours at a mean 1.91 Å. One Si lies between the sites, with 3 O at 1.68 to 1.72 Å and 1 Al at 2.30 Å. A site of Al, which in the perfect crystal has 6 neighbours at a mean 1.91 Å, is empty, with 6 O at 1.85 to 2.20 Å from its middle. The host's other largest moves are O by 0.56 Å, O by 0.44 Å, O by 0.37 Å and O by 0.31 Å.", "nearest_atoms_Å": ["La 1.49 0.84 1.12", "Si -0.76 -0.43 -1.29", "O 0.08 0.96 -0.84", "O -2.35 -0.34 -0.71", "O 0.00 -1.86 -0.73", "O 0.53 -0.93 1.60", "O -1.44 0.92 1.60", "O 0.69 2.82 1.52", "O -1.65 -1.80 1.62", "O 3.66 0.85 1.51", "Al -0.73 -0.42 -3.59", "O 2.48 -0.34 -0.77", "O -1.77 -2.05 -2.94", "O 2.37 2.31 -0.77", "O 0.04 1.07 3.60", "O 2.38 -0.51 3.61"]}, "Bader_charges_and_volumes_in_HSE06": "La +2.12 e and 15.0 Å³; Si +1.79 e and 7.2 Å³", "elastic_dipole_eV": {"HSE06": [50.7, 57.1, 30.4, -2.3, -2.2, 0.6], "DD-r²SCAN": [54.2, 60.7, 31.5, -2.4, -2.4, 0.6], "r²SCAN": [50.8, 57.0, 29.7, -2.2, -2.2, 0.5]}, "relaxation_volume_Å3": {"HSE06": 28.3, "DD-r²SCAN": 27.9, "r²SCAN": 28.4}, "relaxation_volume_with_the_Fermi_level_at_the_conduction_band_Å3": {"HSE06": 20.1, "DD-r²SCAN": 19.9, "r²SCAN": 20.5}, "slopes_of_the_formation_energy": {"meV_per_%_of_biaxial_strain": {"(0 0 1)": {"HSE06": -931, "DD-r²SCAN": -997, "r²SCAN": -938}}, "meV_per_%_of_strain_under_uniaxial_stress": {"[1 0 0]": {"HSE06": -289, "DD-r²SCAN": -314, "r²SCAN": -294}, "[0 1 0]": {"HSE06": -335, "DD-r²SCAN": -360, "r²SCAN": -339}, "[1 1 0]": {"HSE06": -356, "DD-r²SCAN": -381, "r²SCAN": -359}}}}], "levels": [{"transition": "(+2/+1)", "notes": ["In r²SCAN it lies outside the gap."], "above_the_valence_band_eV": {"HSE06": 0.51, "DD-r²SCAN": 1.44, "r²SCAN": -0.04}, "growth_of_its_distance_from_the_valence_band_meV_per_GPa": {"HSE06": -8, "DD-r²SCAN": -9, "r²SCAN": -3}, "growth_of_its_distance_from_the_conduction_band_meV_per_GPa": {"HSE06": 59, "DD-r²SCAN": 60, "r²SCAN": 53}}, {"transition": "(+1/-1)", "notes": ["These charges' lowest forms are different centres, on unlike sites, along unlike axes or with their parts exchanged. So this level and its shifts hold only if the defect can move from one to the other."], "above_the_valence_band_eV": {"HSE06": 6.94, "DD-r²SCAN": 8.31, "r²SCAN": 6.14}, "growth_of_its_distance_from_the_valence_band_meV_per_GPa": {"HSE06": 42, "DD-r²SCAN": 41, "r²SCAN": 41}, "growth_of_its_distance_from_the_conduction_band_meV_per_GPa": {"HSE06": 9, "DD-r²SCAN": 9, "r²SCAN": 8}}], "agreement_of_the_methods": "Each of the defect's volumes and slopes has 3 methods. Of the 20 that aren't close to zero, they agree on every sign, and their range is a median 7% of the largest size. They agree on the order of the charges' volumes.", "series_in_HSE06": {"hydrostatic_pressure": {"volume_change_%": [-1.5, 0.0, 1.5], "pressure_GPa": [3.99, 0.0, -3.74], "band_gap_eV": [8.369, 8.17, 7.973], "charge_+2": {"change_in_formation_energy_meV": [385, 0, -378], "the_same_at_the_conduction_band_meV": [783, 0, -772], "mean_distance_from_Si_to_its_6_nearest_O_Å": [1.809, 1.817, 1.824], "mean_distance_from_La_to_its_3_nearest_O_Å": [2.143, 2.154, 2.165]}, "charge_+1": {"change_in_formation_energy_meV": [359, 0, -350], "the_same_at_the_conduction_band_meV": [558, 0, -547], "mean_distance_from_Si_to_its_6_nearest_O_Å": [1.809, 1.816, 1.824], "mean_distance_from_La_to_its_3_nearest_O_Å": [2.123, 2.132, 2.14]}, "charge_-1": {"change_in_formation_energy_meV": [683, 0, -681], "mean_distance_from_La_to_its_3_nearest_O_Å": [2.135, 2.145, 2.155], "mean_distance_from_Si_to_its_3_nearest_O_Å": [1.698, 1.702, 1.706]}, "(+2/+1)_above_the_valence_band_eV": [0.48, 0.506, 0.535], "(+1/-1)_between_different_centres_above_the_valence_band_eV": [7.102, 6.94, 6.774]}, "biaxial_strain_on_(0 0 1)": {"strain_%": [-2.0, -1.0, 0.0, 1.0, 2.0], "stress_GPa": [-13.01, -6.29, 0.0, 5.88, 11.37], "volume_change_per_unit_strain": 1.52, "band_gap_eV": [8.594, 8.408, 8.17, 7.843, 7.519], "rise_of_the_valence_top_beyond_its_mean_slope_meV": [222, 88, 0, -2, -6], "charge_+2": {"change_in_formation_energy_meV": [1109, 499, 0, -312, -621], "the_same_at_the_conduction_band_meV": [1957, 975, 0, -966, -1923], "mean_distance_from_Si_to_its_6_nearest_O_Å": [1.799, 1.808, 1.817, 1.825, 1.834], "mean_distance_from_La_to_its_3_nearest_O_Å": [2.125, 2.139, 2.154, 2.169, 2.185]}, "charge_+1": {"change_in_formation_energy_meV": [1120, 525, 0, -418, -818], "the_same_at_the_conduction_band_meV": [1544, 763, 0, -744, -1469], "mean_distance_from_Si_to_its_6_nearest_O_Å": [1.799, 1.808, 1.816, 1.825, 1.834], "mean_distance_from_La_to_its_3_nearest_O_Å": [2.105, 2.118, 2.132, 2.145, 2.159]}, "charge_-1": {"change_in_formation_energy_meV": [1631, 840, 0, -925, -1845], "mean_distance_from_La_to_its_3_nearest_O_Å": [2.124, 2.134, 2.145, 2.157, 2.169], "mean_distance_from_Si_to_its_3_nearest_O_Å": [1.686, 1.694, 1.702, 1.709, 1.716]}, "(+2/+1)_above_the_valence_band_eV": [0.517, 0.532, 0.506, 0.401, 0.309], "(+1/-1)_between_different_centres_above_the_valence_band_eV": [7.195, 7.097, 6.94, 6.686, 6.426]}, "uniaxial_stress_along_[1 0 0]_unless_another_is_named": {"strain_%": [-1.0, 0.0, 1.0], "stress_GPa": [-4.3, 0.0, 4.23], "volume_change_per_unit_strain": 0.53, "band_gap_eV": [8.242, 8.17, 8.053], "rise_of_the_valence_top_beyond_its_mean_slope_meV": [40, 0, 0], "charge_+2": {"direction": ["[0 1 0]", null, "[1 1 0]"], "change_in_formation_energy_meV": [167, 0, -144], "the_same_at_the_conduction_band_meV": [311, 0, -378], "mean_distance_from_Si_to_its_6_nearest_O_Å": [1.813, 1.817, 1.82], "mean_distance_from_La_to_its_3_nearest_O_Å": [2.15, 2.154, 2.159]}, "charge_+1": {"change_in_formation_energy_meV": [190, 0, -149], "the_same_at_the_conduction_band_meV": [263, 0, -266], "mean_distance_from_Si_to_its_6_nearest_O_Å": [1.813, 1.816, 1.819], "mean_distance_from_La_to_its_3_nearest_O_Å": [2.127, 2.132, 2.137]}, "charge_-1": {"direction": ["[1 0 0]", null, "[1 1 0]"], "change_in_formation_energy_meV": [246, 0, -358], "mean_distance_from_La_to_its_3_nearest_O_Å": [2.142, 2.145, 2.15], "mean_distance_from_Si_to_its_3_nearest_O_Å": [1.699, 1.702, 1.703]}, "(+2/+1)_above_the_valence_band_eV": [0.53, 0.506, 0.502], "(+1/-1)_between_different_centres_above_the_valence_band_eV": [6.967, 6.94, 6.835]}}, "run_times": ["HSE06 relaxation and search for lower states of the perfect supercell, in the DFT code (190 atoms): 35 s on one H200.", "HSE06 relaxation and search for lower states, in the DFT code (190 atoms): 2,437 s on 8 vCPUs (AMD EPYC 9755).", "HSE06 relaxations and searches for lower states under strain of the perfect supercell, in the DFT code (190 atoms): 43 s on one H100.", "HSE06 relaxations and searches for lower states under strain of the perfect supercell, in the DFT code, 4 runs (190 atoms): 38 to 74 s each on one H200.", "HSE06 relaxations and searches for lower states under strain, in the DFT code, 3 runs (190 atoms): 173 to 209 s each on one H100.", "HSE06 relaxation and search for lower states, in the DFT code, 2 runs (190 atoms): 27 to 28 s each on one H100.", "DD-r²SCAN relaxation and search for lower states of the perfect supercell, in the DFT code (190 atoms): 36 s on one H200.", "DD-r²SCAN relaxation and search for lower states, in the DFT code, 3 runs (190 atoms): 37 to 48 s each on one H100.", "r²SCAN relaxation and search for lower states of the perfect supercell, in the DFT code (190 atoms): 118 s on 8 vCPUs (AMD EPYC).", "r²SCAN relaxation and search for lower states, in the DFT code, 3 runs (190 atoms): 141 to 451 s each on 8 vCPUs (AMD EPYC 9755)."]}